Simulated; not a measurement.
{"formula": "Zr5Ru6In", "space_group": "Immm", "property": "Bader charges", "method": {"name": "r²SCAN, with Bader's analysis of the density", "program": "our DFT code", "known_error": "In our tests on over 100 crystals, our DFT code's and VASP's mean charges of an element differed by 0.01 e in the median, and by about 0.3 e at most, in perchlorates, where our DFT code's match a calculation with all the electrons."}, "notes": ["Sites are numbered by element in the order of the structure's list, and are given only where an element's atoms differ by 0.05 e or more.", "A Bader charge is not an oxidation state: in a salt it's usually smaller, and in an alloy it also counts how the atoms share the space.", "Our own script averages the atoms' charges, and gives any maximum of the density on a bond between two like atoms of a non-metal or metalloid to those atoms.", "Electrons between the atoms, as in an electride, count as an atom's unless the density has a maximum there."], "values": {"mean_charges_e": {"Zr": 1.58, "Ru": -1.37, "In": 0.28}, "charges_of_unlike_sites_e": {"Ru1": -1.33, "Ru2": -1.39}, "mean_basin_volumes_Å3": {"Zr": 12.8, "Ru": 20.8, "In": 16.6}}, "structure": {"cell": {"a": 4.587, "b": 6.517, "c": 13.755}, "sites": [["Zr", "2a", 0, 0, 0], ["Zr", "4i", 0, 0, 0.3409], ["Zr", "4j", 0.5, 0, 0.169], ["Ru", "4h", 0, 0.2601, 0.5], ["Ru", "8l", 0, 0.2456, 0.1694], ["In", "2d", 0.5, 0, 0.5]], "relaxed_in": "r²SCAN", "starting_structure": "a guess, made by putting other elements into a known structure and scaling its cell"}, "ground_state": {"method": "r²SCAN", "program": "our DFT code", "energy_above_hull_meV_per_atom": 0, "magnetic_order": "none"}, "run_times": {"this_property": ["Our DFT code, r²SCAN single point with Bader charges (12 atoms, 480 k-points): 10 s on 16 vCPUs (AMD EPYC)."]}}